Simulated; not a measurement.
{"formula": "SrMgPd5P2", "space_group": "P4/mmm", "property": "orbital make-up of the electronic states", "method": {"name": "r²SCAN, with Löwdin's projections of the states", "program": "our DFT code", "known_error": "In our tests on 61 crystals, our DFT code and VASP agreed within 0.05 eV on a centre and 1 point on a share nine times in ten, but another choice of orbitals often changes a share by 10 to 60% of itself, and typically moves a centre by 0.1 eV, or by 0.3 for an early metal's d and 0.7 for a metal's p."}, "notes": ["Our DFT code projects the states on free atoms' orbitals, made orthogonal by Löwdin's method, and our own script averages over energy, so counts and shares are approximate.", "A shell's centre is the mean energy of the middle 80% of its filled states, over all its element's atoms, and its marks are the means around their 10% and 90% points. Its count includes its share of the bonds, so a formally empty shell has one too.", "Energies are from the Fermi level, and states are counted down to −12 eV, or −17 for P 3p. A shell may have gaps between its marks, so its centre is a mean and needn't be a level. Weight in a distant band can pull a mark far out, and the centre too.", "Densities of states are of both spins, and are converged to about 5%, except beside narrow peaks and in dips. Those at the Fermi level are averaged over about 0.1 eV, so beside a steep edge they take in its tail.", "The rest of the states lies in shells that aren't named, such as most elements' outer s, or in no orbital, as between the atoms. Most metals' empty p shells aren't projected on, so their neighbours' counts and shares take in part of that weight.", "The empty d shell of Sr is projected on for the shares, and not for the counts.", "The d shell of Sr is wide enough to take in part of the neighbours' states, so its weight at the Fermi level can be too high."], "structure": {"cell": {"a": 4.172, "c": 8.439}, "sites": [["Sr", "1a", 0, 0, 0], ["Mg", "1b", 0, 0, 0.5], ["Pd", "1d", 0.5, 0.5, 0.5], ["Pd", "4i", 0, 0.5, 0.2807], ["P", "2h", 0.5, 0.5, 0.1349]], "relaxed_in": "r²SCAN", "starting_structure": "a guess, made by putting other elements into another crystal's structure, and relaxing or resizing it with learned potentials"}, "values": {"filled_shells": {"Pd 4d": {"electrons_per_atom": 9.4, "centre_eV": -3.1, "lower_mark_eV": -5.0, "upper_mark_eV": -1.4}, "P 3p": {"electrons_per_atom": 3.8, "centre_eV": -4.32, "lower_mark_eV": -7.1, "upper_mark_eV": -0.7}}, "states_at_the_fermi_level_per_eV_per_atom": 0.26, "mean_states_per_eV_per_atom_in_ranges_from_the_fermi_level": {"−1.5 to 0 eV": 0.57, "−0.3 to 0 eV": 0.31, "0 to 0.3 eV": 0.23, "0 to 1.5 eV": 0.28}, "shares_at_the_fermi_level_percent": {"Pd 4d": 51, "P 3p": 26, "Sr 4d": 9, "the rest": 14}, "states_at_the_fermi_level_per_eV_per_atom_of_its_element": {"Sr 4d": 0.22, "Pd 4d": 0.24, "P 3p": 0.31}}, "ground_state": {"method": "r²SCAN", "program": "our DFT code", "energy_above_hull_meV_per_atom": 0, "magnetic_order": "none"}, "notes_on_the_results": {"notes": ["Within 1.5 eV of the Fermi level the density of states, per eV and atom and averaged over about 0.1 eV, is highest (0.84) at −1.15 eV. Within 1.5 eV of the Fermi level it is lowest (0.20) at +0.30 eV."]}, "run_times": {"this_property": ["Our DFT code, r²SCAN single point with density of states, 2 runs (9 atoms, 405 k-points, 2,048-point k-mesh for the density of states): 13 to 16 s each on 16 vCPUs (AMD EPYC).", "Of these, the runs added for the analysis of the shells (methods run: r²SCAN) used 4.3 vCPU-minutes.", "Of these, the runs added for the analysis of the Fermi level (methods run: r²SCAN) used 3.5 vCPU-minutes.", "A calculation may also rest on runs that weren't added for it."]}}